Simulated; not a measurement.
{"series": "OH replaced by F, on AlN(10-10), with one OH on each top Al and one H on each top N", "what_changes": "the coverage", "about": "These values are gathered from the members' own records, and the series may have further members that aren't given here. A pair of members is compared in the methods that have both. The methods disagree on it if two put it in opposite orders, each by more than any stated margin, and it's otherwise too close to tell if one is within that margin. Signs are counted likewise. A percentage is null where the mean size is within the margin. Agreement between methods doesn't show that they're right.", "quantities": [{"quantity": "the mean energy of OH(surface) + HF(g) → F(surface) + H₂O(g), in eV", "methods_and_checks": ["r²SCAN+rVV10, on the lowest structures that a search on learned potentials and DFT's relaxations found. A mean or a change counts from the starting surface. RPBE, rev-vdW-DF2 and HSE06 are single points on the r²SCAN+rVV10 structures and lattice, and of those only rev-vdW-DF2 has dispersion. The cell keeps the untreated lattice, so a modified layer can be strained. Energies have no zero-point, thermal or spin–orbit terms, and none is a barrier. These values haven't been checked against measurements. "], "members": [{"member": "1.1 per nm², or 1/6 for each (1×1) cell of the unreconstructed face", "note": "The added atoms lie on the surface, and break none of its back bonds. Its own record lists a doubt.", "r²SCAN+rVV10": -0.44, "RPBE": -0.51, "rev-vdW-DF2": -0.41, "HSE06": -0.46}, {"member": "2.2 per nm², or 1/3 for each (1×1) cell of the unreconstructed face", "note": "The added atoms lie on the surface, and break none of its back bonds. Its own record lists a doubt.", "r²SCAN+rVV10": -0.46, "RPBE": -0.53, "rev-vdW-DF2": -0.42, "HSE06": -0.48}, {"member": "4.3 per nm², or 2/3 for each (1×1) cell of the unreconstructed face", "note": "The added atoms lie on the surface, and break none of its back bonds. Its own record lists a doubt.", "r²SCAN+rVV10": -0.46, "RPBE": -0.53, "rev-vdW-DF2": -0.43, "HSE06": -0.48}, {"member": "6.5 per nm², or 1 for each (1×1) cell of the unreconstructed face", "note": "The added atoms lie on the surface, and break none of its back bonds. Its own record lists a doubt.", "r²SCAN+rVV10": -0.46, "RPBE": -0.53, "rev-vdW-DF2": -0.43, "HSE06": -0.48}], "agreement": {"margin": 0.03, "all methods": {"on_each_member's_sign": {"agree": 4, "disagree": 0}, "on_each_pair's_order": {"agree": 0, "disagree": 0, "too_close_to_tell": 6}}, "RPBE against r²SCAN+rVV10": {"on_each_member's_sign": {"agree": 4, "disagree": 0}, "on_each_pair's_order": {"agree": 0, "disagree": 0, "too_close_to_tell": 6}, "mean_difference": -0.07, "mean_absolute_difference_as_percent_of_the_mean_size": 15.4, "mean_absolute_difference_in_changes_between_members_as_percent_of_their_mean_size": null}, "rev-vdW-DF2 against r²SCAN+rVV10": {"on_each_member's_sign": {"agree": 4, "disagree": 0}, "on_each_pair's_order": {"agree": 0, "disagree": 0, "too_close_to_tell": 6}, "mean_difference": 0.0325, "mean_absolute_difference_as_percent_of_the_mean_size": 7.1, "mean_absolute_difference_in_changes_between_members_as_percent_of_their_mean_size": null}, "HSE06 against r²SCAN+rVV10": {"on_each_member's_sign": {"agree": 4, "disagree": 0}, "on_each_pair's_order": {"agree": 0, "disagree": 0, "too_close_to_tell": 6}, "mean_difference": -0.02, "mean_absolute_difference_as_percent_of_the_mean_size": 4.4, "mean_absolute_difference_in_changes_between_members_as_percent_of_their_mean_size": null}}}, {"quantity": "the rise of the vacuum level over the slab's inside, in eV", "methods_and_checks": ["r²SCAN+rVV10, on the lowest structures that a search on learned potentials and DFT's relaxations found. A mean or a change counts from the starting surface. RPBE, rev-vdW-DF2 and HSE06 are single points on the r²SCAN+rVV10 structures and lattice, and of those only rev-vdW-DF2 has dispersion. The cell keeps the untreated lattice, so a modified layer can be strained. Energies have no zero-point, thermal or spin–orbit terms, and none is a barrier. These values haven't been checked against measurements. "], "members": [{"member": "1.1 per nm², or 1/6 for each (1×1) cell of the unreconstructed face", "note": "Its own record lists a doubt.", "r²SCAN+rVV10": 0.24, "RPBE": 0.23, "rev-vdW-DF2": 0.23, "HSE06": 0.24}, {"member": "2.2 per nm², or 1/3 for each (1×1) cell of the unreconstructed face", "note": "Its own record lists a doubt.", "r²SCAN+rVV10": 0.47, "RPBE": 0.46, "rev-vdW-DF2": 0.46, "HSE06": 0.49}, {"member": "4.3 per nm², or 2/3 for each (1×1) cell of the unreconstructed face", "note": "Its own record lists a doubt.", "r²SCAN+rVV10": 1.0, "RPBE": 0.96, "rev-vdW-DF2": 0.97, "HSE06": 1.03}, {"member": "6.5 per nm², or 1 for each (1×1) cell of the unreconstructed face", "note": "Its own record lists a doubt.", "r²SCAN+rVV10": 1.6, "RPBE": 1.54, "rev-vdW-DF2": 1.55, "HSE06": 1.64}], "agreement": {"margin": 0.03, "all methods": {"on_each_member's_sign": {"agree": 4, "disagree": 0}, "on_each_pair's_order": {"agree": 6, "disagree": 0}}, "RPBE against r²SCAN+rVV10": {"on_each_member's_sign": {"agree": 4, "disagree": 0}, "on_each_pair's_order": {"agree": 6, "disagree": 0}, "mean_difference": -0.03, "mean_absolute_difference_as_percent_of_the_mean_size": 3.6, "mean_absolute_difference_in_changes_between_members_as_percent_of_their_mean_size": 3.9}, "rev-vdW-DF2 against r²SCAN+rVV10": {"on_each_member's_sign": {"agree": 4, "disagree": 0}, "on_each_pair's_order": {"agree": 6, "disagree": 0}, "mean_difference": -0.025, "mean_absolute_difference_as_percent_of_the_mean_size": 3.0, "mean_absolute_difference_in_changes_between_members_as_percent_of_their_mean_size": 3.0}, "HSE06 against r²SCAN+rVV10": {"on_each_member's_sign": {"agree": 4, "disagree": 0}, "on_each_pair's_order": {"agree": 6, "disagree": 0}, "mean_difference": 0.0225, "mean_absolute_difference_as_percent_of_the_mean_size": 2.7, "mean_absolute_difference_in_changes_between_members_as_percent_of_their_mean_size": 2.8}}}, {"quantity": "the energy to take off AlF₃(g), in eV", "methods_and_checks": ["r²SCAN+rVV10. Each value is one local removal from the lowest structure that a search found, with ligands from within 5 Å. What stays behind was only relaxed, so a value is an upper bound, and can jump by several eV between members with the atom that was within reach and how well its hole heals. All the methods share those structures, so their agreement doesn't make such a jump a trend in etching. None has been checked against a measurement. RPBE, rev-vdW-DF2 and HSE06 are single points on the r²SCAN+rVV10 structures and lattice, and of those only rev-vdW-DF2 has dispersion. The cell keeps the untreated lattice, so a modified layer can be strained. Energies have no zero-point, thermal or spin–orbit terms, and none is a barrier."], "members": [{"member": "4.3 per nm², or 2/3 for each (1×1) cell of the unreconstructed face", "note": "Bonds cut: 3 Al–N and 2 Al–F. It had 1 of its 3 ligands, and took 2 from other atoms. Its own record lists a doubt.", "r²SCAN+rVV10": 7.42, "RPBE": 5.74, "rev-vdW-DF2": 6.78, "HSE06": 6.76}, {"member": "6.5 per nm², or 1 for each (1×1) cell of the unreconstructed face", "note": "Bonds cut: 3 Al–N and 2 Al–F. It had 1 of its 3 ligands, and took 2 from other atoms. Its own record lists a doubt.", "r²SCAN+rVV10": 7.87, "RPBE": 6.21, "rev-vdW-DF2": 7.23, "HSE06": 7.2}], "agreement": {"margin": 0.03, "all methods": {"on_each_member's_sign": {"agree": 2, "disagree": 0}, "on_each_pair's_order": {"agree": 1, "disagree": 0}}, "RPBE against r²SCAN+rVV10": {"on_each_member's_sign": {"agree": 2, "disagree": 0}, "on_each_pair's_order": {"agree": 1, "disagree": 0}, "mean_difference": -1.67, "mean_absolute_difference_as_percent_of_the_mean_size": 21.8, "mean_absolute_difference_in_changes_between_members_as_percent_of_their_mean_size": 4.4}, "rev-vdW-DF2 against r²SCAN+rVV10": {"on_each_member's_sign": {"agree": 2, "disagree": 0}, "on_each_pair's_order": {"agree": 1, "disagree": 0}, "mean_difference": -0.64, "mean_absolute_difference_as_percent_of_the_mean_size": 8.4, "mean_absolute_difference_in_changes_between_members_as_percent_of_their_mean_size": 0.0}, "HSE06 against r²SCAN+rVV10": {"on_each_member's_sign": {"agree": 2, "disagree": 0}, "on_each_pair's_order": {"agree": 1, "disagree": 0}, "mean_difference": -0.665, "mean_absolute_difference_as_percent_of_the_mean_size": 8.7, "mean_absolute_difference_in_changes_between_members_as_percent_of_their_mean_size": 2.2}}}]}